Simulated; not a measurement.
{"material": "P-3m1 HfSe₂(0001) on P4₂/mnm MgH₂(110)", "family": "junctions of semiconductors and insulators", "design": {"substrate": "MgH2", "film": "HfSe2", "fit": 1}, "method": "One abrupt interface between two stoichiometric slabs in vacuum, at 0 K, with the film strained to the substrate. Indices are on the axes of each space group's standard setting. Each crystal was relaxed beforehand in r²SCAN+rVV10 in VASP. The learned potential PET-MAD ranked its faces and endings, and with D3 chose the arrangement, and but for magnetic metals and some other magnets set the film's thinning and inner displacements and each slab's far face, which DFT holds as they are. r²SCAN+rVV10 in our DFT code (PAW, 480 eV, dipole correction) relaxed up to 6 Å on each side of the interface, and the same atoms of each slab alone, for up to three pairs of endings. The values are those of the pair with the highest work of separation less the cost of its two cuts, which is the potential's less what the bare slabs gain in DFT. Band edges are those of the unstrained bulk crystals in HSE06, plus any spin–orbit shift from r²SCAN in VASP, lined up by the atoms' potentials in each slab's middle, and followed to the interface along any field there.", "check_against_measurements": {"summary": "The valence offsets were compared with published measurements on 103 pairs, whatever face was measured, and the conduction offsets on 40, many of them derived from measured gaps. They were 0.91 and 0.93 eV off (root mean square). Half of the valence offsets were within 0.38 eV, but 19 missed by over 1 eV, and the worst by 3.9 eV. Sorted afterwards, those with a face that is said to be made neutral by a partly filled plane, or with a warning of a field, did no better than predicting no change, and those with a gap of over 6 eV were about 1.2 eV off. The work and the dipole are unchecked. About a fifth of the library was added after this comparison: most of its magnets, ordered alloys and semimetals, every crystal of over 24 atoms, and those with Pr, Nd or a noble gas.", "properties": {"valence offset": {"bar": "missed, with a mean error in a change of 0.92 eV, against a bar of 0.35 and 1.76 for predicting no change", "least_change_taken_as_resolved": "0.95 eV"}, "conduction offset": {"bar": "missed, with a mean error in a change of 0.70 eV, against a bar of 0.35 and 1.42 for predicting no change", "least_change_taken_as_resolved": "0.95 eV"}}}, "warnings": ["Nothing tests how far the two crystals would react in time, or whether this interface could be grown. Other faces, endings or oxygen contents can give very different values."], "substrate": {"formula": "MgH2", "space_group": "P4_2/mnm", "lattice_lengths_A": [4.468, 4.468, 2.988], "face": "(110)", "cells_in_the_ending": 1, "outer_planes_before_relaxing": "H, Mg₂H₂ at 1.2 Å, H at 2.5 Å", "on_the_relaxed_bare_face": "each element's outermost atom lies at a depth of 0.0 Å for H and 1.1 Å for Mg", "hse06_gap_eV": 4.88, "r2scan_rvv10_gap_without_spin_orbit_coupling_eV": 4.37, "spin_orbit_coupling_included": false, "bare_ionisation_energy_eV": 7.3, "bare_electron_affinity_eV": 2.42}, "film": {"formula": "HfSe2", "space_group": "P-3m1", "lattice_lengths_A": [3.755, 3.755, 6.19], "face": "(0001)", "cells_in_the_ending": 1, "outer_planes_before_relaxing": "Se, Hf at 1.6 Å", "on_the_relaxed_bare_face": "each element's outermost atom lies at a depth of 0.0 Å for Se and 1.6 Å for Hf", "note": "The lattice lengths are the unstrained crystal's, and the bare levels the strained film's.", "hse06_gap_eV": 1.0, "r2scan_rvv10_gap_without_spin_orbit_coupling_eV": 0.78, "spin_orbit_coupling_included": true, "bare_ionisation_energy_eV": 5.79, "bare_electron_affinity_eV": 4.79}, "fit": "8 cells of HfSe₂(0001) on 5 of MgH₂(110), with [1-100] along [1-10], in 94.4 Å² and 276 atoms; the film is strained by −0.5% and −2.9% in the plane and +1.6% along its normal", "values": {"valence_offset_eV": 1.37, "conduction_offset_eV": -2.51, "work_of_separation_J_per_m2": 0.23, "shortest_distance_across_A": 2.7, "interface_dipole_eV": -0.14, "alignment": "straddling (type I), with the lower conduction edge in HfSe₂ and the higher valence edge in HfSe₂"}, "standard_errors": {}, "definitions": {"valence_offset_eV": "The film's valence edge less the substrate's.", "conduction_offset_eV": "The film's conduction edge less the substrate's.", "work_of_separation_J_per_m2": "The energy to part the interface into two relaxed slabs, with the film still strained.", "shortest_distance_across_A": "The shortest distance between an atom of the substrate and one of the film.", "interface_dipole_eV": "How far joining raises the film's levels against the substrate's, from where a common vacuum level puts them."}, "search": ["the learned potential PET-MAD, with D3's dispersion, relaxed 32 placings, and has a work of separation of 0.35 J/m² for this one", "MgH₂ ends, before relaxing and in one cell of its face, in H, Mg₂H₂ at 1.2 Å, H at 2.5 Å", "HfSe₂ ends, before relaxing and in one cell of its face, in Se, Hf at 1.6 Å"], "other_endings": [], "bonding": "shortest distance across 2.70 Å (Se–H, the film's atom first); contacts within 1.17 times their covalent radii and 0.7 Å of both atoms' shortest: none", "structure": {"cell_A": [[0.0, 6.318, 0.0], [-14.938, 0.0, 0.0], [0.0, 0.0, 56.0]], "symbols": "H Mg Mg H H H H Mg Mg H H H H Mg Mg H H H H Mg Mg H H H H Mg Mg H H H H Mg Mg H H H H Mg Mg H H H H Mg Mg H H H H Mg Mg H H H H Mg Mg H H H H Mg Mg H H H H Mg Mg H H H H Mg Mg H H H H Mg Mg H H H H Mg Mg H H H H Mg Mg H H H H Mg Mg H H H H Mg Mg H H H H Mg Mg H H H H Mg Mg H H H H Mg Mg H H H H Mg Mg H H H H Mg Mg H H H H Mg Mg H H H H Mg Mg H H H H Mg Mg H H H H Mg Mg H H H H Mg Mg H H H H Mg Mg H H H H Mg Mg H H H Se Hf Se Se Hf Se Se Hf Se Se Hf Se Se Hf Se Se Hf Se Se Hf Se Se Hf Se Se Hf Se Se Hf Se Se Hf Se Se Hf Se Se Hf Se Se Hf Se Se Hf Se Se Hf Se Se Hf Se Se Hf Se Se Hf Se Se Hf Se Se Hf Se Se Hf Se Se Hf Se Se Hf Se Se Hf Se Se Hf Se Se Hf Se Se Hf Se Se Hf Se Se Hf Se Se Hf Se Se Hf Se", "substrate_atoms": 180, "positions_from_the_learned_potential_A": [[-11.94, 6.31, 6.83], [-11.95, 3.15, 8.28], [-10.45, 6.31, 7.92], [-10.45, 1.96, 8.06], [-10.45, 4.33, 8.04], [-11.95, 6.31, 9.34], [-11.95, 3.16, 10.13], [-11.95, 6.31, 11.25], [-10.46, 3.15, 11.36], [-10.46, 5.07, 11.33], [-10.46, 1.24, 11.32], [-11.95, 3.16, 12.54], [-11.95, 0.0, 13.23], [-11.95, 3.16, 14.46], [-10.46, 0.0, 14.46], [-10.46, 1.93, 14.46], [-10.46, 4.39, 14.46], [-11.95, 0.0, 15.7], [-11.95, 3.16, 16.39], [-11.95, 0.0, 17.62], [-10.46, 3.16, 17.62], [-10.46, 5.08, 17.62], [-10.46, 1.23, 17.62], [-11.95, 3.16, 18.86], [-11.95, 0.0, 19.55], [-11.94, 3.16, 20.81], [-10.46, 6.3, 20.78], [-10.46, 1.9, 20.77], [-10.45, 4.39, 20.7], [-11.95, 6.26, 22.04], [-11.94, 3.25, 22.7], [-11.96, 0.06, 23.95], [-10.45, 3.19, 24.1], [-10.45, 5.17, 24.18], [-10.45, 1.23, 23.98], [-11.99, 3.07, 25.12], [-8.95, 6.31, 6.83], [-8.96, 3.15, 8.28], [-7.46, 6.31, 7.92], [-7.47, 1.96, 8.06], [-7.47, 4.33, 8.04], [-8.96, 6.31, 9.34], [-8.96, 3.16, 10.13], [-8.96, 6.31, 11.25], [-7.47, 3.15, 11.36], [-7.47, 5.07, 11.33], [-7.47, 1.24, 11.32], [-8.96, 3.16, 12.54], [-8.96, 0.0, 13.23], [-8.96, 3.16, 14.46], [-7.47, 0.0, 14.46], [-7.47, 1.93, 14.46], [-7.47, 4.39, 14.46], [-8.96, 0.0, 15.7], [-8.96, 3.16, 16.39], [-8.96, 0.0, 17.62], [-7.47, 3.16, 17.62], [-7.47, 5.08, 17.62], [-7.47, 1.23, 17.62], [-8.96, 3.16, 18.86], [-8.96, 0.0, 19.55], [-8.96, 3.16, 20.81], [-7.48, 6.3, 20.76], [-7.46, 1.9, 20.8], [-7.49, 4.39, 20.67], [-8.97, 6.25, 22.04], [-8.97, 3.25, 22.7], [-8.95, 0.06, 23.95], [-7.45, 3.15, 24.03], [-7.46, 5.14, 24.18], [-7.44, 1.2, 23.87], [-8.92, 3.07, 25.12], [-5.96, 6.31, 6.83], [-5.97, 3.15, 8.28], [-4.47, 6.31, 7.92], [-4.48, 1.96, 8.06], [-4.48, 4.33, 8.04], [-5.97, 6.31, 9.34], [-5.97, 3.16, 10.13], [-5.97, 6.31, 11.25], [-4.48, 3.15, 11.36], [-4.48, 5.07, 11.33], [-4.48, 1.24, 11.32], [-5.98, 3.16, 12.54], [-5.98, 0.0, 13.23], [-5.98, 3.16, 14.46], [-4.48, 0.0, 14.46], [-4.48, 1.93, 14.46], [-4.48, 4.39, 14.46], [-5.98, 0.0, 15.7], [-5.98, 3.16, 16.39], [-5.98, 0.0, 17.62], [-4.48, 3.16, 17.62], [-4.48, 5.08, 17.62], [-4.48, 1.23, 17.62], [-5.98, 3.16, 18.86], [-5.98, 0.0, 19.55], [-5.98, 3.19, 20.79], [-4.48, 6.31, 20.79], [-4.48, 1.92, 20.8], [-4.47, 4.4, 20.68], [-6.01, 6.15, 21.97], [-5.99, 3.36, 22.66], [-5.96, 6.28, 23.84], [-4.48, 3.13, 23.95], [-4.4, 5.18, 24.24], [-4.62, 1.22, 23.55], [-5.91, 2.95, 25.03], [-2.98, 6.31, 6.83], [-2.98, 3.15, 8.28], [-1.48, 6.31, 7.92], [-1.49, 1.96, 8.06], [-1.49, 4.33, 8.04], [-2.99, 6.31, 9.34], [-2.99, 3.16, 10.13], [-2.99, 6.31, 11.25], [-1.49, 3.15, 11.36], [-1.49, 5.07, 11.33], [-1.49, 1.24, 11.32], [-2.99, 3.16, 12.54], [-2.99, 0.0, 13.23], [-2.99, 3.16, 14.46], [-1.49, 0.0, 14.46], [-1.49, 1.93, 14.46], [-1.49, 4.39, 14.46], [-2.99, 0.0, 15.7], [-2.99, 3.16, 16.39], [-2.99, 0.0, 17.62], [-1.49, 3.16, 17.62], [-1.49, 5.08, 17.62], [-1.49, 1.23, 17.62], [-2.99, 3.16, 18.86], [-2.99, 0.0, 19.55], [-2.98, 3.18, 20.78], [-1.5, 6.31, 20.79], [-1.49, 1.92, 20.8], [-1.5, 4.4, 20.68], [-2.99, 6.25, 22.03], [-2.99, 3.34, 22.68], [-2.98, 0.32, 23.94], [-1.5, 3.13, 23.95], [-1.57, 5.19, 24.24], [-1.35, 1.22, 23.56], [-2.99, 2.33, 24.84], [-14.93, 6.31, 6.83], [-14.93, 3.15, 8.28], [-13.43, 6.31, 7.92], [-13.44, 1.96, 8.06], [-13.44, 4.33, 8.04], [-14.94, 6.31, 9.34], [-14.94, 3.16, 10.13], [-14.94, 6.31, 11.25], [-13.44, 3.15, 11.36], [-13.44, 5.07, 11.33], [-13.44, 1.24, 11.32], [0.0, 3.16, 12.54], [0.0, 0.0, 13.23], [0.0, 3.16, 14.46], [-13.44, 0.0, 14.46], [-13.44, 1.93, 14.46], [-13.44, 4.39, 14.46], [0.0, 0.0, 15.7], [0.0, 3.16, 16.39], [0.0, 0.0, 17.62], [-13.44, 3.16, 17.62], [-13.44, 5.08, 17.62], [-13.44, 1.23, 17.62], [0.0, 3.16, 18.86], [0.0, 0.0, 19.55], [-14.93, 3.19, 20.79], [-13.44, 6.3, 20.76], [-13.45, 1.91, 20.79], [-13.42, 4.39, 20.67], [-14.91, 6.16, 21.97], [-14.92, 3.36, 22.66], [-0.01, 6.29, 23.84], [-13.46, 3.16, 24.03], [-13.45, 5.14, 24.18], [-13.47, 1.2, 23.87], [-0.07, 2.96, 25.03], [-4.84, 2.93, 49.17], [-2.97, 1.88, 47.59], [-2.97, 4.01, 46.02], [-4.84, 2.96, 42.91], [-2.98, 1.92, 41.33], [-2.98, 4.04, 39.74], [-4.84, 2.96, 36.62], [-2.98, 1.92, 35.04], [-2.98, 4.04, 33.45], [-4.83, 2.99, 30.28], [-2.98, 1.95, 28.68], [-2.98, 4.1, 27.13], [-8.57, 2.93, 49.17], [-6.71, 1.88, 47.59], [-6.71, 4.01, 46.02], [-8.58, 2.96, 42.91], [-6.71, 1.92, 41.33], [-6.71, 4.04, 39.74], [-8.58, 2.96, 36.62], [-6.71, 1.92, 35.04], [-6.71, 4.04, 33.45], [-8.57, 2.97, 30.36], [-6.72, 1.96, 28.74], [-6.77, 4.1, 27.21], [-6.71, 6.09, 49.17], [-4.84, 5.04, 47.59], [-4.84, 0.85, 46.02], [-6.71, 6.12, 42.91], [-4.84, 5.08, 41.33], [-4.84, 0.88, 39.74], [-6.71, 6.12, 36.62], [-4.84, 5.08, 35.04], [-4.84, 0.88, 33.45], [-6.68, 6.18, 30.35], [-4.86, 5.12, 28.73], [-4.88, 0.91, 27.08], [-12.31, 2.93, 49.17], [-10.44, 1.88, 47.59], [-10.44, 4.01, 46.02], [-12.31, 2.96, 42.91], [-10.44, 1.92, 41.33], [-10.44, 4.04, 39.74], [-12.31, 2.96, 36.62], [-10.44, 1.92, 35.04], [-10.44, 4.04, 33.45], [-12.34, 2.97, 30.36], [-10.45, 1.97, 28.79], [-10.45, 4.1, 27.26], [-10.44, 6.09, 49.17], [-8.58, 5.04, 47.59], [-8.57, 0.85, 46.02], [-10.45, 6.12, 42.91], [-8.58, 5.08, 41.33], [-8.58, 0.88, 39.74], [-10.45, 6.12, 36.62], [-8.58, 5.08, 35.04], [-8.58, 0.88, 33.45], [-10.45, 6.18, 30.4], [-8.59, 5.12, 28.85], [-8.61, 0.9, 27.16], [-1.1, 2.93, 49.17], [-14.18, 1.88, 47.59], [-14.18, 4.01, 46.02], [-1.11, 2.96, 42.91], [-14.18, 1.92, 41.33], [-14.18, 4.04, 39.74], [-1.11, 2.96, 36.62], [-14.18, 1.92, 35.04], [-14.18, 4.04, 33.45], [-1.14, 2.99, 30.28], [-14.18, 1.96, 28.74], [-14.13, 4.1, 27.21], [-14.18, 6.09, 49.17], [-12.31, 5.04, 47.59], [-12.31, 0.85, 46.02], [-14.18, 6.12, 42.91], [-12.31, 5.08, 41.33], [-12.31, 0.88, 39.74], [-14.18, 6.12, 36.62], [-12.31, 5.08, 35.04], [-12.31, 0.88, 33.45], [-14.23, 6.18, 30.35], [-12.31, 5.12, 28.85], [-12.29, 0.9, 27.16], [-2.97, 6.09, 49.17], [-1.11, 5.04, 47.59], [-1.11, 0.85, 46.02], [-2.98, 6.12, 42.91], [-1.11, 5.08, 41.33], [-1.11, 0.88, 39.74], [-2.98, 6.12, 36.62], [-1.11, 5.08, 35.04], [-1.11, 0.88, 33.45], [-2.98, 6.18, 30.28], [-1.1, 5.12, 28.73], [-1.09, 0.91, 27.08]], "relaxed_positions_A": [[-11.94, 6.31, 6.83], [-11.95, 3.15, 8.28], [-10.45, 6.31, 7.92], [-10.45, 1.96, 8.06], [-10.45, 4.33, 8.04], [-11.95, 6.31, 9.34], [-11.95, 3.16, 10.13], [-11.95, 6.31, 11.25], [-10.46, 3.15, 11.36], [-10.46, 5.07, 11.33], [-10.46, 1.24, 11.32], [-11.95, 3.16, 12.54], [-11.95, 0.0, 13.23], [-11.95, 3.16, 14.46], [-10.46, 0.0, 14.46], [-10.46, 1.93, 14.46], [-10.46, 4.39, 14.46], [-11.95, 0.0, 15.7], [-11.95, 3.16, 16.39], [-11.95, 0.0, 17.62], [-10.46, 3.16, 17.62], [-10.46, 5.08, 17.62], [-10.46, 1.23, 17.62], [-11.95, 3.16, 18.86], [-11.95, 0.0, 19.55], [-11.95, 3.16, 20.81], [-10.46, 6.3, 20.75], [-10.46, 1.9, 20.79], [-10.46, 4.39, 20.75], [-11.94, 6.27, 22.01], [-11.94, 3.21, 22.72], [-11.95, 0.01, 23.88], [-10.46, 3.16, 24.09], [-10.46, 5.14, 24.16], [-10.46, 1.2, 24.04], [-11.98, 3.09, 25.19], [-8.95, 6.31, 6.83], [-8.96, 3.15, 8.28], [-7.46, 6.31, 7.92], [-7.47, 1.96, 8.06], [-7.47, 4.33, 8.04], [-8.96, 6.31, 9.34], [-8.96, 3.16, 10.13], [-8.96, 6.31, 11.25], [-7.47, 3.15, 11.36], [-7.47, 5.07, 11.33], [-7.47, 1.24, 11.32], [-8.96, 3.16, 12.54], [-8.96, 0.0, 13.23], [-8.96, 3.16, 14.46], [-7.47, 0.0, 14.46], [-7.47, 1.93, 14.46], [-7.47, 4.39, 14.46], [-8.96, 0.0, 15.7], [-8.96, 3.16, 16.39], [-8.96, 0.0, 17.62], [-7.47, 3.16, 17.62], [-7.47, 5.08, 17.62], [-7.47, 1.23, 17.62], [-8.96, 3.16, 18.86], [-8.96, 0.0, 19.55], [-8.97, 3.16, 20.81], [-7.47, 6.31, 20.73], [-7.47, 1.91, 20.8], [-7.49, 4.39, 20.73], [-8.97, 6.27, 22.01], [-8.97, 3.21, 22.72], [-8.96, 0.01, 23.88], [-7.46, 3.13, 24.05], [-7.47, 5.12, 24.19], [-7.46, 1.18, 23.94], [-8.93, 3.09, 25.19], [-5.96, 6.31, 6.83], [-5.97, 3.15, 8.28], [-4.47, 6.31, 7.92], [-4.48, 1.96, 8.06], [-4.48, 4.33, 8.04], [-5.97, 6.31, 9.34], [-5.97, 3.16, 10.13], [-5.97, 6.31, 11.25], [-4.48, 3.15, 11.36], [-4.48, 5.07, 11.33], [-4.48, 1.24, 11.32], [-5.98, 3.16, 12.54], [-5.98, 0.0, 13.23], [-5.98, 3.16, 14.46], [-4.48, 0.0, 14.46], [-4.48, 1.93, 14.46], [-4.48, 4.39, 14.46], [-5.98, 0.0, 15.7], [-5.98, 3.16, 16.39], [-5.98, 0.0, 17.62], [-4.48, 3.16, 17.62], [-4.48, 5.08, 17.62], [-4.48, 1.23, 17.62], [-5.98, 3.16, 18.86], [-5.98, 0.0, 19.55], [-5.98, 3.18, 20.79], [-4.48, 6.32, 20.76], [-4.49, 1.92, 20.8], [-4.48, 4.4, 20.72], [-6.0, 6.19, 21.97], [-5.99, 3.32, 22.69], [-5.98, 6.27, 23.81], [-4.48, 3.12, 23.97], [-4.41, 5.18, 24.25], [-4.62, 1.21, 23.64], [-5.91, 2.97, 25.1], [-2.98, 6.31, 6.83], [-2.98, 3.15, 8.28], [-1.48, 6.31, 7.92], [-1.49, 1.96, 8.06], [-1.49, 4.33, 8.04], [-2.99, 6.31, 9.34], [-2.99, 3.16, 10.13], [-2.99, 6.31, 11.25], [-1.49, 3.15, 11.36], [-1.49, 5.07, 11.33], [-1.49, 1.24, 11.32], [-2.99, 3.16, 12.54], [-2.99, 0.0, 13.23], [-2.99, 3.16, 14.46], [-1.49, 0.0, 14.46], [-1.49, 1.93, 14.46], [-1.49, 4.39, 14.46], [-2.99, 0.0, 15.7], [-2.99, 3.16, 16.39], [-2.99, 0.0, 17.62], [-1.49, 3.16, 17.62], [-1.49, 5.08, 17.62], [-1.49, 1.23, 17.62], [-2.99, 3.16, 18.86], [-2.99, 0.0, 19.55], [-2.99, 3.18, 20.78], [-1.5, 6.32, 20.76], [-1.49, 1.92, 20.8], [-1.5, 4.4, 20.72], [-2.99, 6.26, 22.02], [-2.99, 3.3, 22.69], [-2.99, 0.28, 23.9], [-1.49, 3.13, 23.97], [-1.56, 5.18, 24.25], [-1.35, 1.22, 23.64], [-2.99, 2.38, 24.93], [-14.93, 6.31, 6.83], [-14.93, 3.15, 8.28], [-13.43, 6.31, 7.92], [-13.44, 1.96, 8.06], [-13.44, 4.33, 8.04], [-14.94, 6.31, 9.34], [-14.94, 3.16, 10.13], [-14.94, 6.31, 11.25], [-13.44, 3.15, 11.36], [-13.44, 5.07, 11.33], [-13.44, 1.24, 11.32], [0.0, 3.16, 12.54], [0.0, 0.0, 13.23], [0.0, 3.16, 14.46], [-13.44, 0.0, 14.46], [-13.44, 1.93, 14.46], [-13.44, 4.39, 14.46], [0.0, 0.0, 15.7], [0.0, 3.16, 16.39], [0.0, 0.0, 17.62], [-13.44, 3.16, 17.62], [-13.44, 5.08, 17.62], [-13.44, 1.23, 17.62], [0.0, 3.16, 18.86], [0.0, 0.0, 19.55], [-14.93, 3.18, 20.79], [-13.44, 6.31, 20.73], [-13.45, 1.91, 20.8], [-13.42, 4.39, 20.73], [-14.91, 6.2, 21.97], [-14.92, 3.32, 22.69], [0.0, 6.27, 23.82], [-13.46, 3.13, 24.05], [-13.45, 5.12, 24.19], [-13.45, 1.18, 23.94], [-0.06, 2.97, 25.1], [-4.84, 2.95, 49.34], [-2.98, 1.91, 47.76], [-2.98, 4.04, 46.18], [-4.85, 2.98, 43.08], [-2.98, 1.94, 41.49], [-2.98, 4.06, 39.91], [-4.85, 2.98, 36.78], [-2.98, 1.94, 35.2], [-2.98, 4.06, 33.62], [-4.83, 3.02, 30.5], [-2.98, 1.99, 28.89], [-2.98, 4.13, 27.34], [-8.58, 2.95, 49.34], [-6.72, 1.91, 47.76], [-6.71, 4.04, 46.18], [-8.58, 2.98, 43.08], [-6.72, 1.94, 41.49], [-6.72, 4.06, 39.91], [-8.58, 2.98, 36.78], [-6.72, 1.94, 35.2], [-6.72, 4.06, 33.62], [-8.58, 3.01, 30.55], [-6.73, 1.99, 28.94], [-6.75, 4.12, 27.4], [-6.71, 6.11, 49.34], [-4.85, 5.07, 47.76], [-4.85, 0.88, 46.18], [-6.72, 6.14, 43.08], [-4.85, 5.1, 41.49], [-4.85, 0.9, 39.91], [-6.72, 6.14, 36.78], [-4.85, 5.1, 35.2], [-4.85, 0.9, 33.62], [-6.7, 6.21, 30.54], [-4.86, 5.14, 28.93], [-4.87, 0.95, 27.32], [-12.31, 2.95, 49.34], [-10.45, 1.91, 47.76], [-10.45, 4.04, 46.18], [-12.32, 2.98, 43.08], [-10.45, 1.94, 41.49], [-10.45, 4.06, 39.91], [-12.32, 2.98, 36.78], [-10.45, 1.94, 35.2], [-10.45, 4.06, 33.62], [-12.33, 3.0, 30.55], [-10.45, 1.99, 28.96], [-10.45, 4.11, 27.43], [-10.45, 6.11, 49.34], [-8.58, 5.07, 47.76], [-8.58, 0.88, 46.18], [-10.45, 6.14, 43.08], [-8.58, 5.1, 41.49], [-8.58, 0.9, 39.91], [-10.45, 6.14, 36.78], [-8.58, 5.1, 35.2], [-8.58, 0.9, 33.62], [-10.45, 6.2, 30.58], [-8.59, 5.14, 29.01], [-8.6, 0.93, 27.36], [-1.11, 2.95, 49.34], [-14.18, 1.91, 47.76], [-14.18, 4.04, 46.18], [-1.11, 2.98, 43.08], [-14.18, 1.94, 41.49], [-14.19, 4.06, 39.91], [-1.11, 2.98, 36.78], [-14.18, 1.94, 35.2], [-14.19, 4.06, 33.62], [-1.13, 3.02, 30.5], [-14.18, 1.99, 28.94], [-14.15, 4.12, 27.4], [-14.18, 6.11, 49.34], [-12.32, 5.07, 47.76], [-12.31, 0.88, 46.18], [-14.19, 6.14, 43.08], [-12.32, 5.1, 41.49], [-12.32, 0.9, 39.91], [-14.19, 6.14, 36.78], [-12.32, 5.1, 35.2], [-12.32, 0.9, 33.62], [-14.21, 6.21, 30.54], [-12.31, 5.14, 29.01], [-12.3, 0.93, 27.36], [-2.98, 6.11, 49.34], [-1.11, 5.07, 47.76], [-1.11, 0.88, 46.18], [-2.98, 6.14, 43.08], [-1.11, 5.1, 41.49], [-1.11, 0.9, 39.91], [-2.98, 6.14, 36.78], [-1.11, 5.1, 35.2], [-1.11, 0.9, 33.62], [-2.98, 6.2, 30.5], [-1.11, 5.14, 28.93], [-1.09, 0.95, 27.32]], "largest_force_eV_per_A": 0.054}, "run_times": ["structure search with the learned potential PET-MAD and D3 (276 atoms): 635 s on 16 vCPUs (AMD EPYC).", "r²SCAN+rVV10 potentials and edges of a bulk crystal in our DFT code, 2 runs (3 to 6 atoms): 3 to 4 s each on 16 vCPUs (AMD EPYC).", "HSE06 band edges of a bulk crystal in our DFT code, 2 runs (3 to 6 atoms): 4 to 6 s each on 16 vCPUs (AMD EPYC).", "r²SCAN+rVV10 relaxation of a slab in our DFT code, 3 runs (96 to 276 atoms): 86 to 1,329 s each on 16 vCPUs (AMD EPYC, Intel Xeon).", "r²SCAN+rVV10 single point of a slab in our DFT code, 3 runs (96 to 276 atoms): 62 to 387 s each on 16 vCPUs (AMD EPYC)."]}